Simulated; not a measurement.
{"material": "I4/mmm KrF₂(211) on Cc Cu₂GeSe₃(010)", "family": "junctions of semiconductors and insulators", "design": {"substrate": "Cu2GeSe3", "film": "KrF2", "fit": 1}, "method": "Our DFT code. r²SCAN+rVV10 with PAW at 480 eV and a dipole correction, on two stoichiometric slabs that meet at one interface, in vacuum. A metal's slab is about 12 Å thick, and another's about 18 to 22 Å, or less in the densest crystals. The learned potential PET-MAD, with D3, thins the strained film, relaxes each slab's far face, and searches the placings of a few stored endings. It moves a magnetic metal, and some other magnets, only as a whole, and those thin as a usual metal does. For up to three pairs of endings, DFT then relaxes up to 6 Å on each side of the interface, with the rest of the film rigid, and the same atoms of each slab alone. The values are those of the pair with the highest work of separation less the cost of its two cuts, which is the potential's less what the bare slabs gain in DFT. Band edges are the unstrained bulk crystals' in HSE06, plus spin–orbit shifts from r²SCAN in VASP where an element is as heavy as Cu (in a magnet, only with Se, Br, Te or I). They are lined up by the atoms' potentials in each slab's middle, and followed to the interface along any field there. Where a metal's carriers enter r²SCAN's own bands, they are read just behind the relaxed atoms. The crystals were relaxed once beforehand in VASP's r²SCAN+rVV10, and PET-MAD ranked their faces.", "check_against_measurements": {"summary": "The valence offsets were compared with published measurements on 103 pairs, whatever face was measured, and the conduction offsets on 40, many of them derived from measured gaps. They were 0.91 and 0.93 eV off (root mean square). Half of the valence offsets were within 0.38 eV, but 19 missed by over 1 eV, and the worst by 3.9 eV. Sorted afterwards, those with a face that is said to be made neutral by a partly filled plane, or with a warning of a field, did no better than predicting no change, and those with a gap of over 6 eV were about 1.2 eV off. The work and the dipole are unchecked. About a fifth of the library was added after this comparison: most of its magnets, ordered alloys and semimetals, every crystal of over 24 atoms, and those with Pr, Nd or a noble gas.", "properties": {"valence offset": {"bar": "missed, with a mean error in a change of 0.92 eV, against a bar of 0.35 and 1.76 for predicting no change", "least_change_taken_as_resolved": "0.95 eV"}, "conduction offset": {"bar": "missed, with a mean error in a change of 0.70 eV, against a bar of 0.35 and 1.42 for predicting no change", "least_change_taken_as_resolved": "0.95 eV"}}}, "known_limit": "Our DFT code often warns that a k-mesh, which is shifted off Γ, lacks the crystal's symmetry. For 107 bulk crystals with that warning, the HSE06 gaps were within 0.1 eV of VASP's. Its effect on the slabs is untested.", "no_result": "In the learned potential PET-MAD the two crystals' atoms mix at once, so the search found no abrupt interface.", "run_times": ["HSE06 band edges of a bulk crystal in our DFT code, 2 runs (3 to 12 atoms): 5 to 28 s each on 16 vCPUs (AMD EPYC).", "r²SCAN+rVV10 potentials and edges of a bulk crystal in our DFT code, 2 runs (3 to 12 atoms): 4 to 21 s each on 16 vCPUs (AMD EPYC)."]}